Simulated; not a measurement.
{"material": "P4/mmm TiAl(101) on Pnma MoO₃(100)", "family": "metals on semiconductors and insulators", "design": {"substrate": "MoO3", "film": "TiAl", "fit": 1}, "method": "One abrupt interface between two stoichiometric slabs in vacuum, at 0 K, with the film strained to the substrate. Indices are on the axes of each space group's standard setting. Each crystal was relaxed beforehand in r²SCAN+rVV10 in VASP. The learned potential PET-MAD ranked its faces and endings, and with D3 chose the arrangement, and but for magnetic metals and some other magnets set the film's thinning and inner displacements and each slab's far face, which DFT holds as they are. r²SCAN+rVV10 in our DFT code (PAW, 480 eV, dipole correction) relaxed up to 6 Å on each side of the interface, and the same atoms of each slab alone, for up to three pairs of endings. The values are those of the pair with the highest work of separation less the cost of its two cuts, which is the potential's less what the bare slabs gain in DFT. Band edges are those of the unstrained bulk crystals in HSE06, plus any spin–orbit shift from r²SCAN in VASP, lined up by the atoms' potentials in each slab's middle, and followed to the interface along any field there.", "check_against_measurements": {"summary": "The barriers were compared with published measurements on 249 pairs, whatever face was measured and with a pair's two barriers related by its measured gap, and were 0.45 eV off for electrons and 0.53 for holes (root mean square), with the largest misses on wide gaps. Their differences between two substrates under one metal beat predicting none, though for electrons only narrowly without the gaps of over 5 eV, but those between two metals on one substrate didn't: they were 0.44 eV off against 0.38, though 70% of those measured at 0.2 eV or more had the right sign. The works were compared with those of 62 pairs, mostly from liquid drops on ceramics or glass and then raised by 28% (the median by which the solid metals' calculated surface energies exceed their liquids' measured surface tensions), and were 0.76 J/m² too high on average, most of all on nitrides, SiC and diamond, and their differences were worse than predicting none (1.04 against 0.54 J/m²). The dipole is unchecked. Where two metals' barriers were calculated to differ by 0.65 eV or more, the measured difference was typically a third of that, so a ranking of metals is the calculation's, and may not hold in real contacts. The 25 electron barriers that were calculated at 0.6 eV or less, with 1.5 eV or more for holes, were 0.5 eV too low on average. About a fifth of the library was added after this comparison: most of its magnets, ordered alloys and semimetals, every crystal of over 24 atoms, and those with Pr, Nd or a noble gas. Eleven electron barriers with those metals, seven of them Cr's, were then 0.77 eV off, or 0.43 without Cr on BN, which was 2.2 eV too low. Three more were stopped unfinished.", "properties": {"electron barrier": {"bar": "missed, with an error in a change of substrate of 0.63 eV, against a bar of 0.40 and 1.31 for predicting no change", "least_change_taken_as_resolved": "0.65 eV"}, "hole barrier": {"bar": "missed, with an error in a change of substrate of 0.80 eV, against a bar of 0.40 and 1.71 for predicting no change", "least_change_taken_as_resolved": "0.8 eV"}}, "failed": {"a barrier's change between two metals on one substrate": "an error of 0.44 eV, against a bar of 0.40 and 0.38 for predicting no change", "work of separation": "an error in a change of 1.04 J/m², against a bar of 0.45 and 0.54 for predicting no change"}}, "known_limit": "Against measurements of liquid metals on crystals with a gap, this method's works of separation did worse than predicting no change. They are those of ideal, clean faces, and can be many times the measured ones, above all on diamond, SiC and nitrides.", "warnings": ["Nothing tests how far the two crystals would react in time, or whether this interface could be grown. Other faces, endings or oxygen contents can give very different values."], "caution": "Some of these results are doubtful; see the notes after them.", "substrate": {"formula": "MoO3", "space_group": "Pnma", "lattice_lengths_A": [13.616, 3.687, 3.901], "face": "(100)", "cells_in_the_ending": 1, "outer_planes_before_relaxing": "O, MoO at 1.8 Å, O at 2.2 Å", "on_the_relaxed_bare_face": "each element's outermost atom lies at a depth of 0.0 Å for O and 1.7 Å for Mo", "hse06_gap_eV": 3.2, "r2scan_rvv10_gap_without_spin_orbit_coupling_eV": 2.25, "spin_orbit_coupling_included": true, "bare_ionisation_energy_eV": 9.53, "bare_electron_affinity_eV": 6.33}, "film": {"formula": "TiAl", "space_group": "P4/mmm", "lattice_lengths_A": [2.806, 2.806, 4.061], "face": "(101)", "cells_in_the_ending": 1, "outer_planes_before_relaxing": "TiAl, TiAl at 2.3 Å", "on_the_relaxed_bare_face": "each element's outermost atom lies at a depth of 0.0 Å for Al and 0.1 Å for Ti", "note": "The lattice lengths are the unstrained crystal's, and the bare levels the strained film's.", "bare_work_function_eV": 4.34}, "fit": "6 cells of TiAl(101) on 6 of MoO₃(100), with [010] along [021], in 86.3 Å² and 204 atoms; the film is strained by +4.8% and −0.9% in the plane and −0.4% along its normal", "values": {"electron_barrier_eV": 0.17, "hole_barrier_eV": 3.03, "work_of_separation_J_per_m2": 3.44, "shortest_distance_across_A": 1.84, "interface_dipole_eV": -2.16}, "standard_errors": {"electron_barrier_eV": 0.2, "hole_barrier_eV": 0.2, "interface_dipole_eV": 0.2}, "definitions": {"electron_barrier_eV": "The substrate's conduction edge less the Fermi level.", "hole_barrier_eV": "The Fermi level less the substrate's valence edge.", "work_of_separation_J_per_m2": "The energy to part the interface into two relaxed slabs, with the film still strained.", "shortest_distance_across_A": "The shortest distance between an atom of the substrate and one of the film.", "interface_dipole_eV": "How far joining raises the film's levels against the substrate's, from where a common vacuum level puts them.", "standard_errors": "Rough allowances for tied endings, a field in a slab, charge in r²SCAN's bands or a semimetal's gap on the k-mesh. They aren't statistical, and leave out the method's own error."}, "search": ["the learned potential PET-MAD, with D3's dispersion, relaxed 32 placings, and has a work of separation of 3.44 J/m² for this one", "MoO₃ ends, before relaxing and in one cell of its face, in O, MoO at 1.8 Å, O at 2.2 Å", "TiAl ends, before relaxing and in one cell of its face, in TiAl, TiAl at 2.3 Å", "TiAl's (101) is (111) on the fcc-like axes that are often used for it"], "other_endings": [], "bonding": "shortest distance across 1.84 Å (Al–O, the film's atom first); contacts within 1.17 times their covalent radii and 0.7 Å of both atoms' shortest: Al–O 8.1 per nm² at 1.84–1.94 Å, Ti–O 19.7 per nm² at 1.87–2.44 Å, Al–Mo 1.2 per nm² at 2.61 Å", "structure": {"cell_A": [[7.374, 3.901, 0.0], [-7.374, 7.803, 0.0], [0.0, 0.0, 44.8]], "symbols": "O Mo O O O O Mo O O Mo O O O O Mo O O Mo O O O O Mo O O Mo O O O O Mo O O Mo O O O O Mo O O Mo O O O O Mo O O Mo O O O O Mo O O Mo O O O O Mo O O Mo O O O O Mo O O Mo O O O O Mo O O Mo O O O O Mo O O Mo O O O O Mo O O Mo O O O O Mo O O Mo O O O O Mo O O Mo O O O O Mo O O Mo O O O O Mo O O Mo O O O O Mo O O Mo O O O O Mo O Ti Al Ti Al Ti Al Ti Al Ti Al Ti Al Ti Al Ti Al Ti Al Ti Al Ti Al Ti Al Ti Al Ti Al Ti Al Ti Al Ti Al Ti Al Ti Al Ti Al Ti Al Ti Al Ti Al Ti Al Ti Al Ti Al Ti Al Ti Al Ti Al Ti Al", "substrate_atoms": 144, "positions_from_the_learned_potential_A": [[-2.77, 4.01, 7.23], [-2.77, 4.18, 8.89], [-2.77, 5.92, 9.1], [-0.93, 3.89, 9.43], [-2.77, 7.8, 11.26], [-0.93, 5.78, 11.56], [-0.92, 7.51, 11.79], [-0.92, 7.67, 13.46], [-2.77, 5.72, 14.05], [-2.77, 5.55, 15.72], [-2.77, 7.72, 15.94], [-0.92, 5.85, 16.25], [-2.77, 5.85, 18.07], [-0.92, 3.98, 18.38], [-0.92, 6.15, 18.6], [-0.92, 5.99, 20.26], [-2.77, 4.04, 20.86], [-2.78, 4.15, 22.5], [-2.73, 5.92, 22.78], [-0.93, 3.93, 23.22], [-2.46, 8.27, 25.22], [-1.19, 5.7, 25.44], [-0.8, 7.42, 25.63], [0.16, 6.65, 27.3], [-2.77, 7.92, 7.23], [-2.77, 8.09, 8.89], [-2.77, 9.82, 9.1], [-0.93, 7.79, 9.43], [4.6, 3.9, 11.26], [-0.93, 9.68, 11.56], [6.45, 3.61, 11.79], [6.45, 3.77, 13.46], [-2.77, 9.62, 14.05], [-2.77, 9.45, 15.72], [4.61, 3.82, 15.94], [-0.92, 9.75, 16.25], [-2.77, 9.75, 18.07], [-0.92, 7.89, 18.38], [-0.92, 10.05, 18.6], [-0.92, 9.89, 20.26], [-2.77, 7.94, 20.86], [-2.71, 8.09, 22.51], [-2.77, 9.87, 22.76], [-0.92, 7.85, 23.16], [4.63, 4.05, 24.99], [-1.35, 10.42, 26.5], [6.58, 4.05, 25.23], [0.02, 0.66, 27.31], [-6.45, 7.92, 7.23], [-6.45, 8.09, 8.89], [0.92, 2.02, 9.1], [-4.61, 7.79, 9.43], [0.92, 3.9, 11.26], [2.76, 1.88, 11.56], [2.76, 3.61, 11.79], [2.77, 3.77, 13.46], [0.92, 1.82, 14.05], [0.92, 1.65, 15.72], [0.92, 3.82, 15.94], [2.77, 1.95, 16.25], [0.92, 1.95, 18.07], [-4.61, 7.89, 18.38], [2.77, 2.25, 18.6], [2.77, 2.08, 20.26], [-6.45, 7.94, 20.86], [-6.41, 8.03, 22.51], [0.93, 2.02, 22.78], [-4.55, 7.84, 23.19], [0.91, 3.91, 25.4], [2.83, 2.0, 25.4], [2.76, 4.1, 25.28], [3.27, 3.64, 27.27], [0.92, 4.01, 7.23], [0.92, 4.18, 8.89], [0.92, 5.92, 9.1], [2.76, 3.89, 9.43], [0.92, 7.8, 11.26], [2.76, 5.78, 11.56], [2.76, 7.51, 11.79], [2.77, 7.67, 13.46], [0.92, 5.72, 14.05], [0.92, 5.55, 15.72], [0.92, 7.72, 15.94], [2.77, 5.85, 16.25], [0.92, 5.85, 18.07], [2.77, 3.98, 18.38], [2.77, 6.15, 18.6], [2.77, 5.99, 20.26], [0.92, 4.04, 20.86], [0.89, 4.15, 22.51], [0.89, 5.93, 22.79], [2.72, 4.01, 23.22], [0.77, 8.22, 25.24], [2.57, 5.92, 25.41], [2.72, 7.89, 25.33], [2.52, 7.95, 27.35], [0.92, 7.92, 7.23], [0.92, 8.09, 8.89], [0.92, 9.82, 9.1], [2.76, 7.79, 9.43], [-6.46, 7.8, 11.26], [-4.61, 5.78, 11.56], [-4.61, 7.51, 11.79], [-4.61, 7.67, 13.46], [0.92, 9.62, 14.05], [0.92, 9.45, 15.72], [-6.45, 7.72, 15.94], [-4.61, 5.85, 16.25], [0.92, 9.75, 18.07], [2.77, 7.89, 18.38], [-4.61, 6.15, 18.6], [-4.61, 5.99, 20.26], [0.92, 7.94, 20.86], [0.89, 8.07, 22.51], [0.95, 9.85, 22.75], [2.75, 7.86, 23.22], [-6.37, 7.63, 25.07], [-4.37, 5.87, 25.33], [-4.46, 7.73, 25.26], [-3.99, 7.93, 27.35], [4.61, 4.01, 7.23], [4.61, 4.18, 8.89], [4.6, 5.92, 9.1], [6.45, 3.89, 9.43], [-2.77, 3.9, 11.26], [-0.93, 1.88, 11.56], [-0.92, 3.61, 11.79], [-0.92, 3.77, 13.46], [4.61, 5.72, 14.05], [4.61, 5.55, 15.72], [-2.77, 3.82, 15.94], [-0.92, 1.95, 16.25], [4.61, 5.85, 18.07], [6.45, 3.98, 18.38], [-0.92, 2.25, 18.6], [-0.92, 2.08, 20.26], [4.61, 4.04, 20.86], [4.6, 4.15, 22.52], [4.62, 5.94, 22.77], [6.47, 3.89, 23.19], [-2.83, 3.71, 25.32], [-0.79, 1.91, 25.13], [-0.97, 3.76, 25.35], [-1.26, 3.42, 27.4], [-1.34, 6.14, 37.47], [-1.33, 9.05, 37.57], [-3.02, 9.28, 35.21], [-0.56, 7.65, 35.23], [-2.24, 7.85, 32.93], [0.21, 6.23, 32.93], [-1.5, 6.44, 30.65], [-1.49, 9.37, 30.66], [-3.11, 9.56, 26.62], [-0.71, 7.92, 28.42], [1.11, 1.59, 37.47], [1.13, 4.5, 37.57], [-0.56, 4.73, 35.21], [1.89, 3.09, 35.23], [0.21, 3.3, 32.93], [2.67, 1.67, 32.93], [1.0, 1.92, 30.61], [0.98, 4.85, 30.64], [-0.69, 5.13, 28.22], [1.8, 3.49, 28.46], [1.11, 7.44, 37.47], [1.13, 10.35, 37.57], [-0.56, 10.58, 35.21], [1.89, 8.95, 35.23], [0.21, 9.15, 32.93], [2.67, 7.53, 32.93], [0.96, 7.77, 30.69], [-6.41, 6.81, 30.66], [-0.71, 10.74, 28.31], [1.74, 9.27, 28.47], [3.57, 2.89, 37.47], [3.59, 5.8, 37.57], [1.89, 6.03, 35.21], [4.35, 4.39, 35.23], [2.67, 4.6, 32.93], [5.13, 2.98, 32.93], [3.49, 3.15, 30.67], [3.43, 6.16, 30.65], [1.78, 6.43, 28.4], [4.17, 4.79, 28.46], [-3.8, 4.84, 37.47], [-3.79, 7.75, 37.57], [-5.48, 7.98, 35.21], [-3.02, 6.35, 35.23], [-4.7, 6.55, 32.93], [-2.24, 4.93, 32.93], [-3.93, 5.18, 30.65], [-3.96, 8.07, 30.68], [-5.68, 8.25, 28.28], [-3.13, 6.65, 28.44], [6.03, 4.19, 37.47], [-1.33, 3.2, 37.57], [-3.02, 3.43, 35.21], [-0.56, 1.79, 35.23], [5.13, 5.9, 32.93], [0.21, 0.37, 32.93], [5.89, 4.51, 30.63], [-1.48, 3.54, 30.65], [-3.12, 3.77, 28.24], [-0.65, 1.99, 28.36]], "relaxed_positions_A": [[-2.77, 4.01, 7.23], [-2.77, 4.18, 8.89], [-2.77, 5.92, 9.1], [-0.93, 3.89, 9.43], [-2.77, 7.8, 11.26], [-0.93, 5.78, 11.56], [-0.92, 7.51, 11.79], [-0.92, 7.67, 13.46], [-2.77, 5.72, 14.05], [-2.77, 5.55, 15.72], [-2.77, 7.72, 15.94], [-0.92, 5.85, 16.25], [-2.77, 5.85, 18.07], [-0.92, 3.98, 18.38], [-0.92, 6.15, 18.6], [-0.92, 5.99, 20.26], [-2.77, 4.04, 20.86], [-2.79, 4.17, 22.51], [-2.8, 5.97, 22.78], [-0.94, 4.11, 23.21], [-2.52, 8.3, 25.18], [-1.03, 5.97, 25.64], [-0.81, 7.87, 25.98], [0.55, 6.96, 27.29], [-2.77, 7.92, 7.23], [-2.77, 8.09, 8.89], [-2.77, 9.82, 9.1], [-0.93, 7.79, 9.43], [4.6, 3.9, 11.26], [-0.93, 9.68, 11.56], [6.45, 3.61, 11.79], [6.45, 3.77, 13.46], [-2.77, 9.62, 14.05], [-2.77, 9.45, 15.72], [4.61, 3.82, 15.94], [-0.92, 9.75, 16.25], [-2.77, 9.75, 18.07], [-0.92, 7.89, 18.38], [-0.92, 10.05, 18.6], [-0.92, 9.89, 20.26], [-2.77, 7.94, 20.86], [-2.72, 8.08, 22.5], [-2.78, 9.91, 22.75], [-0.93, 7.93, 22.99], [4.66, 3.78, 25.13], [-0.88, 10.06, 26.14], [6.62, 4.24, 25.37], [0.18, 0.77, 27.19], [-6.45, 7.92, 7.23], [-6.45, 8.09, 8.89], [0.92, 2.02, 9.1], [-4.61, 7.79, 9.43], [0.92, 3.9, 11.26], [2.76, 1.88, 11.56], [2.76, 3.61, 11.79], [2.77, 3.77, 13.46], [0.92, 1.82, 14.05], [0.92, 1.65, 15.72], [0.92, 3.82, 15.94], [2.77, 1.95, 16.25], [0.92, 1.95, 18.07], [-4.61, 7.89, 18.38], [2.77, 2.25, 18.6], [2.77, 2.08, 20.26], [-6.45, 7.94, 20.86], [-6.45, 7.79, 22.52], [0.9, 2.12, 22.78], [-4.59, 7.95, 23.22], [0.91, 4.06, 25.33], [2.76, 2.06, 25.46], [2.72, 4.19, 25.23], [3.12, 3.93, 27.24], [0.92, 4.01, 7.23], [0.92, 4.18, 8.89], [0.92, 5.92, 9.1], [2.76, 3.89, 9.43], [0.92, 7.8, 11.26], [2.76, 5.78, 11.56], [2.76, 7.51, 11.79], [2.77, 7.67, 13.46], [0.92, 5.72, 14.05], [0.92, 5.55, 15.72], [0.92, 7.72, 15.94], [2.77, 5.85, 16.25], [0.92, 5.85, 18.07], [2.77, 3.98, 18.38], [2.77, 6.15, 18.6], [2.77, 5.99, 20.26], [0.92, 4.04, 20.86], [0.89, 3.93, 22.51], [0.91, 5.98, 22.79], [2.75, 4.06, 23.2], [0.82, 8.12, 25.07], [2.73, 6.0, 25.29], [2.71, 7.96, 25.27], [2.79, 8.07, 27.34], [0.92, 7.92, 7.23], [0.92, 8.09, 8.89], [0.92, 9.82, 9.1], [2.76, 7.79, 9.43], [-6.46, 7.8, 11.26], [-4.61, 5.78, 11.56], [-4.61, 7.51, 11.79], [-4.61, 7.67, 13.46], [0.92, 9.62, 14.05], [0.92, 9.45, 15.72], [-6.45, 7.72, 15.94], [-4.61, 5.85, 16.25], [0.92, 9.75, 18.07], [2.77, 7.89, 18.38], [-4.61, 6.15, 18.6], [-4.61, 5.99, 20.26], [0.92, 7.94, 20.86], [0.88, 7.8, 22.51], [0.94, 9.89, 22.73], [2.75, 7.94, 23.2], [-6.4, 7.82, 24.95], [-4.46, 6.03, 25.31], [-4.47, 7.82, 25.25], [-3.8, 8.21, 27.32], [4.61, 4.01, 7.23], [4.61, 4.18, 8.89], [4.6, 5.92, 9.1], [6.45, 3.89, 9.43], [-2.77, 3.9, 11.26], [-0.93, 1.88, 11.56], [-0.92, 3.61, 11.79], [-0.92, 3.77, 13.46], [4.61, 5.72, 14.05], [4.61, 5.55, 15.72], [-2.77, 3.82, 15.94], [-0.92, 1.95, 16.25], [4.61, 5.85, 18.07], [6.45, 3.98, 18.38], [-0.92, 2.25, 18.6], [-0.92, 2.08, 20.26], [4.61, 4.04, 20.86], [4.62, 4.14, 22.52], [4.63, 5.97, 22.79], [6.45, 3.99, 23.25], [-2.84, 4.0, 25.19], [-0.97, 2.1, 25.16], [-0.99, 4.0, 25.3], [-1.23, 3.57, 27.39], [-1.2, 6.34, 37.49], [-1.19, 9.24, 37.59], [-2.88, 9.47, 35.23], [-0.42, 7.84, 35.25], [-2.1, 8.05, 32.95], [0.35, 6.42, 32.95], [-1.34, 6.6, 30.64], [-1.35, 9.57, 30.64], [-2.87, 9.97, 26.29], [-0.44, 8.05, 28.55], [1.25, 1.79, 37.49], [1.27, 4.69, 37.59], [-0.42, 4.92, 35.23], [2.03, 3.29, 35.25], [0.35, 3.5, 32.95], [2.81, 1.87, 32.95], [1.13, 2.04, 30.6], [1.11, 5.02, 30.65], [-0.7, 5.5, 27.58], [1.81, 3.63, 28.5], [1.25, 7.64, 37.49], [1.27, 10.55, 37.59], [-0.42, 10.77, 35.23], [2.03, 9.14, 35.25], [0.35, 9.35, 32.95], [2.81, 7.72, 32.95], [1.16, 7.95, 30.71], [-6.29, 6.96, 30.6], [-0.66, 10.84, 28.04], [1.97, 9.42, 28.43], [3.71, 3.09, 37.49], [3.73, 5.99, 37.59], [2.04, 6.22, 35.23], [4.49, 4.59, 35.25], [2.81, 4.8, 32.95], [5.27, 3.17, 32.95], [3.57, 3.35, 30.71], [3.64, 6.29, 30.63], [1.95, 6.57, 28.48], [4.38, 4.7, 28.37], [-3.66, 5.04, 37.49], [-3.65, 7.94, 37.59], [-5.34, 8.17, 35.23], [-2.88, 6.54, 35.25], [-4.56, 6.75, 32.95], [-2.1, 5.12, 32.95], [-3.78, 5.41, 30.63], [-3.8, 8.25, 30.65], [-5.51, 8.39, 28.18], [-2.91, 6.91, 28.35], [6.17, 4.39, 37.49], [-1.19, 3.39, 37.59], [-2.88, 3.62, 35.23], [-0.42, 1.99, 35.25], [5.27, 6.1, 32.95], [0.35, 0.57, 32.95], [6.02, 4.71, 30.57], [-1.33, 3.7, 30.69], [-2.94, 3.97, 28.38], [-0.54, 2.11, 28.29]], "largest_force_eV_per_A": 0.232}, "notes_on_the_results": {"warnings": ["The Fermi level has reached r²SCAN's own conduction band, whose carriers hold it back, so the barriers are less sure. The edges are read just behind the relaxed atoms.", "The joined cell has rearranged, moving an atom of O in MoO₃ by 1.6 Å and an atom of Ti in TiAl by 2.1 Å, and another search could end elsewhere.", "The crystals have begun to react or mix, and the values include that. These atoms have lost at least half of their shortest bonds to their own crystal, and are bonded to the other: 1 O of MoO₃ (from Mo to Al) and 1 Ti of TiAl (from Al to O).", "Relaxation hadn't settled in the joined cell (0.23 eV/Å)."]}, "run_times": ["structure search with the learned potential PET-MAD and D3 (204 atoms): 731 s on 16 vCPUs (AMD EPYC).", "r²SCAN+rVV10 potentials and edges of a bulk crystal in our DFT code (16 atoms): 6 s on 16 vCPUs (AMD EPYC).", "HSE06 band edges of a bulk crystal in our DFT code (16 atoms): 13 s on 16 vCPUs (Intel Xeon).", "r²SCAN+rVV10 relaxation of a slab in our DFT code, 5 runs (60 to 204 atoms): 81 to 2,187 s each on 16 vCPUs (Intel Xeon).", "r²SCAN+rVV10 single point of a slab in our DFT code (204 atoms): 281 s on 60 vCPUs (Intel Xeon).", "r²SCAN+rVV10 single point of a slab in our DFT code, 2 runs (60 to 144 atoms): 58 to 264 s each on 16 vCPUs (Intel Xeon)."]}